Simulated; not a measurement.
{"series": "Adsorption of SiMe3F on α-Al₂O₃(0001)", "what_changes": "how the surface is ended", "about": "These values are gathered from the members' own records, and the series may have further members that aren't given here. A pair of members is compared in the methods that have both. The methods disagree on it if two put it in opposite orders, each by more than any stated margin, and it's otherwise too close to tell if one is within that margin. Signs are counted likewise. A percentage is null where the mean size is within the margin. Agreement between methods doesn't show that they're right.", "quantities": [{"quantity": "adsorption energy, in eV", "methods_and_checks": ["Plane-wave PAW DFT, with one adsorbate in a periodic slab's cell. A learned potential proposed the poses, r²SCAN+rVV10 relaxed the best, and the other functionals took its lowest structure, which they relaxed again on metals and left as it was elsewhere, so another form may be lower in them. Each value is for the lowest structure found in which the adsorbate stays whole, counted from the clean slab and the free adsorbate, and is negative for binding. A member that reacted in every start, or in effect in its lowest structure, is missing. Reactions weren't searched for and no barrier was calculated, so a member with no remark on a lower product may be only metastable too. Members can also differ in their cell, as each one's coverage shows, and unlike surfaces in their slab's thickness and in how fully they're ended."], "members": [{"member": "bare α-Al₂O₃(0001)", "note": "0.7 per nm²; F bonded to the surface's Al at 1.85 Å; the search also met a lower product of a reaction, at -1.64 eV in r²SCAN+rVV10; its class is unchecked against measurements", "r²SCAN+rVV10": -1.39, "rev-vdW-DF2": -1.23, "RPBE-D3": -1.23, "HSE06-D3": -1.51, "ωB97M-V": -1.42}, {"member": "fluorinated α-Al₂O₃(0001), with 15.3 bridging F per nm²", "note": "0.7 per nm²; no bond to the surface; its class is unchecked against measurements", "r²SCAN+rVV10": -0.33, "rev-vdW-DF2": -0.27, "RPBE-D3": -0.31, "HSE06-D3": -0.39, "ωB97M-V": -0.35}, {"member": "hydroxylated α-Al₂O₃(0001), with 15.3 bridging OH per nm²", "note": "0.7 per nm²; hydrogen-bonded; its class is unchecked against measurements", "r²SCAN+rVV10": -0.52, "rev-vdW-DF2": -0.46, "RPBE-D3": -0.54, "HSE06-D3": -0.6, "ωB97M-V": -0.53}], "agreement": {"margin": 0.05, "all methods": {"on_each_member's_sign": {"agree": 3, "disagree": 0}, "on_each_pair's_order": {"agree": 3, "disagree": 0}}, "rev-vdW-DF2 against r²SCAN+rVV10": {"on_each_member's_sign": {"agree": 3, "disagree": 0}, "on_each_pair's_order": {"agree": 3, "disagree": 0}, "mean_difference": 0.0933, "mean_absolute_difference_as_percent_of_the_mean_size": 12.5, "mean_absolute_difference_in_changes_between_members_as_percent_of_their_mean_size": 9.4}, "RPBE-D3 against r²SCAN+rVV10": {"on_each_member's_sign": {"agree": 3, "disagree": 0}, "on_each_pair's_order": {"agree": 3, "disagree": 0}, "mean_difference": 0.0533, "mean_absolute_difference_as_percent_of_the_mean_size": 8.9, "mean_absolute_difference_in_changes_between_members_as_percent_of_their_mean_size": 17.0}, "HSE06-D3 against r²SCAN+rVV10": {"on_each_member's_sign": {"agree": 3, "disagree": 0}, "on_each_pair's_order": {"agree": 3, "disagree": 0}, "mean_difference": -0.0867, "mean_absolute_difference_as_percent_of_the_mean_size": 11.6, "mean_absolute_difference_in_changes_between_members_as_percent_of_their_mean_size": 5.7}, "ωB97M-V against r²SCAN+rVV10": {"on_each_member's_sign": {"agree": 3, "disagree": 0}, "on_each_pair's_order": {"agree": 3, "disagree": 0}, "mean_difference": -0.02, "mean_absolute_difference_as_percent_of_the_mean_size": 2.7, "mean_absolute_difference_in_changes_between_members_as_percent_of_their_mean_size": 1.9}}}]}